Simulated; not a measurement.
{"formula": "CsEuAt3", "space_group": "Cmcm", "property": "magnetic ground state among collinear orders", "method": {"name": "r²SCAN+rVV10", "program": "dft", "known_error": "On compounds whose moments are Eu's in our tests, it told rightly whether a magnet has a net moment or is an antiferromagnet in 40 of 65, gave a net moment to 25 of the 51 antiferromagnets, and gave moments to all 6 that have no magnetic order."}, "notes": ["The moments are spins alone, and a site's is that within a sphere whose radius is about 0.4 of its atom's shortest bond.", "The values with spin–orbit coupling rest on a further run, with no atom moved and the spins started along c. All the others leave it out.", "Nearly all the compounds of At from which the hull is built are copies of like elements' compounds, so a missing competing phase is likelier than usual.", "r²SCAN puts Eu's filled 4f levels too high, which narrows the gap of a compound of divalent Eu or closes it, and its volume can be 5% too small. Spin–orbit coupling, left out unless a result names it, is strong in At. In our r²SCAN tests it raised four astatides' formation energies by 0.2 eV per At atom, lowered KAtF₄'s by as much, and narrowed the astatides' gaps by up to 0.9 eV.", "The ground state's two gaps alone don't show whether spin–orbit coupling has inverted the bands.", "The gap in r²SCAN+rVV10 is typically 20 to 30% too narrow, by our tests.", "With spin–orbit coupling a gap in r²SCAN+rVV10 is usually too narrow, unless the bands are inverted, so it needn't be nearer the real one than the gap without."], "caution": "Some of these results are doubtful; see the notes after them.", "structure": {"cell": {"a": 4.844, "b": 15.893, "c": 12.67}, "sites": [["Cs", "4c", 0, 0.2512, 0.25], ["Eu", "4a", 0, 0, 0], ["At", "4c", 0, 0.9447, 0.25], ["At", "8f", 0, 0.3597, 0.5449]], "relaxed_in": "r²SCAN+rVV10", "starting_structure": "a guess, made by putting other elements into another crystal's structure, with its cell estimated from like compounds, by learned potentials and a fit to DFT's volumes"}, "values": {"magnetic_order": "antiferromagnetic", "kind_of_order_is_decided_in_this_method": false, "net_moment_μB_per_formula_unit": 0.0, "site_moments_μB": {"Eu": [6.95, -6.95]}, "with_spin_orbit": {"sizes_of_spin_moments_μB": {"Eu": 6.93}}, "without_it_on_the_same_k_points": {"sizes_of_spin_moments_μB": {"Eu": 6.95}}, "list_of_orders": [{"order": "spins opposed in none of the Eu–Eu pairs at 4.84 Å, all at 6.34 Å and all at 8.31 Å", "energy_meV_per_magnetic_atom": -0.4}, {"order": "the ground state's order (spins opposed in none of the Eu–Eu pairs at 4.84 Å, all at 6.34 Å and none at 8.31 Å)", "energy_meV_per_magnetic_atom": -0.4}, {"order": "spins opposed in none of the Eu–Eu pairs at 4.84 Å, half at 6.34 Å and all at 8.31 Å", "energy_meV_per_magnetic_atom": -0.3}, {"order": "spins opposed in none of the Eu–Eu pairs at 4.84 Å, half at 6.34 Å and none at 8.31 Å", "energy_meV_per_magnetic_atom": -0.2}, {"order": "parallel spins", "energy_meV_per_magnetic_atom": 0}, {"order": "spins opposed in all of the Eu–Eu pairs at 4.84 Å, all at 6.34 Å and half at 8.31 Å", "energy_meV_per_magnetic_atom": 1.4}]}, "ground_state": {"method": "r²SCAN+rVV10", "program": "dft", "energy_above_hull_meV_per_atom": 0}, "notes_on_the_results": {"notes": ["By their coarse meshes of k-points, the list's energies can be several meV off.", "The magnetic order is undecided, since the lowest states are too close to rank with confidence. One of them has a net moment of 7.0 μB per formula unit, and the values are for another. Spins are parallel out to 4.84 Å, and opposed in all of the Eu–Eu pairs at 6.34 Å and in all at 7.97 Å. The spins form alternating (001) layers, 6.3 Å apart.", "This is the lowest state found from nine collinear starts. The list's distances and energies, per Eu, are from rougher runs with fewer k-points, on the structure relaxed from parallel spins. With the full k-points, and relaxed only where that promised a gain, this state lies 0.4 meV per Eu below parallel spins. Relaxing this order promised next to no gain, so its structure is the one to which the parallel start relaxed. The gap depends on the order: in r²SCAN+rVV10 and on the same k-points, another state, with a net moment of 7.0 μB per formula unit, has a gap that is 0.09 eV narrower. In the rougher runs, an opposed order at +1.4 meV per Eu has a gap in r²SCAN+rVV10 that is 0.21 eV wider than parallel spins'. The list leaves out further states, from 0.0 up."]}}